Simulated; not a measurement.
{"formula": "TiCu9", "space_group": "C2/m", "property": "Bader charges", "method": {"name": "r²SCAN, with Bader's analysis of the density", "program": "our DFT code", "known_error": "In our tests on over 100 crystals, our DFT code's and VASP's mean charges of an element differed by 0.01 e in the median, and by about 0.3 e at most, in perchlorates, where our DFT code's match a calculation with all the electrons."}, "notes": ["Sites are numbered by element in the order of the structure's list, and are given only where an element's atoms differ by 0.05 e or more.", "A Bader charge is not an oxidation state: in a salt it's usually smaller, and in an alloy it also counts how the atoms share the space.", "Our own script averages the atoms' charges, and gives any maximum of the density on a bond between two like atoms of a non-metal or metalloid to those atoms.", "Electrons between the atoms, as in an electride, count as an atom's unless the density has a maximum there."], "values": {"mean_charges_e": {"Ti": 1.4, "Cu": -0.16}, "charges_of_unlike_sites_e": {"Cu1": 0.01, "Cu2": -0.1, "Cu3": -0.01, "Cu4": -0.37, "Cu5": -0.23}, "mean_basin_volumes_Å3": {"Ti": 9.6, "Cu": 12.2}}, "structure": {"cell": {"a": 8.095, "b": 3.599, "c": 8.182, "beta": 90.68}, "sites": [["Ti", "2a", 0, 0, 0], ["Cu", "2d", 0, 0.5, 0.5], ["Cu", "4i", 0.0982, 0, 0.3071], ["Cu", "4i", 0.2027, 0, 0.5992], ["Cu", "4i", 0.3, 0, 0.8963], ["Cu", "4i", 0.3977, 0, 0.2075]], "relaxed_in": "r²SCAN", "starting_structure": "a guess, made by putting other elements into a known structure and scaling its cell"}, "ground_state": {"method": "r²SCAN", "program": "our DFT code", "energy_above_hull_meV_per_atom": 24, "magnetic_order": "none"}, "run_times": {"this_property": ["Our DFT code, r²SCAN single point with Bader charges (10 atoms, 800 k-points): 17 s on 16 vCPUs (AMD EPYC)."]}}